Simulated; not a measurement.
{"property": "energy of slip along a plane", "host": "AlP", "host_structure": "zinc-blende", "slip": "slip by 1/2[1 1 0] on (0 0 1)", "series": ["The slip by 1/2[1 1 0] on (0 0 1) in zinc-blende crystals", "Slip in zinc-blende AlP"], "definition": "It's the generalised stacking-fault energy: the excess over the perfect crystal, for each unit of area, as the crystal above a plane slips on that below. Its highest value is the unstable fault energy, and isn't a dislocation's Peierls barrier. On the straight path the atoms and the cell relax only along the normal. Its second half mirrors its first. No atom relaxes along the vector, and the plane keeps its smallest cell, so a lower route may exist. Where the plane has unlike gaps between its layers of atoms, the curve is for one of them, which the structure shows.", "method": "r²SCAN, with plane waves and PAW, in a leaning periodic cell of 16 atoms with no vacuum, and one slip plane in its 22 Å. The learned potential PET-MAD mapped 143 shifts, up to 1.4 Å to either side of the straight path. It found no route over 4% lower, and r²SCAN's top fell by under 2% when it was shaken and freed sideways. The plane waves faded out smoothly about a cutoff of 300 eV, with Gaussian smearing of 0.05 eV, and energies are taken to zero width. It was relaxed on 7×7×1 (generalised) k-points, and its energy is on 12×12×1. The DFT code's search for lower electronic states ran on each final structure, and included magnetic ones. HSE06, PBEsol and LDA repeated the highest points as single points on r²SCAN's structures, at 300, 300 and 300 eV. The structures were scaled by 0.998 for PBEsol and 0.992 for LDA, which brings the pure host to that functional's own volume. HSE06 took the coarser mesh, and its energies add r²SCAN's change from that to the finer one. There is no spin–orbit coupling, and no vibration or temperature. Neighbours are listed out to 2.89 Å, or to 1.22 times the nearest one's distance if that is more.", "known_errors": "The energy of slip hasn't been checked against measurements. Cells half as long again moved six curves' tops by 0.3% on average. A search on a wider grid, with about four times the points, found no lower unbroken path for any of 20 curves drawn at random.", "geometry_r2SCAN": {"vector_in_the_printed_cells_ang": [0.0, 3.874, 0.0], "its_length_ang": 3.874, "gap_between_the_atomic_planes_ang": 1.37}, "straight_path": {"highest_energy_mJ_per_m2": {"r2SCAN": 2790, "HSE06": 2804, "PBEsol": 2346, "LDA": 2412}, "agreement": "The methods agree on the sign. They span 458, or 18% of their mean size.", "its_share_of_the_vector": 0.5, "steepest_slope_r2SCAN_GPa": 25.44, "curve_r2SCAN": {"share_of_the_vector": [0.071, 0.143, 0.214, 0.286, 0.357, 0.429, 0.5], "energy_mJ_per_m2": [79.2, 323, 741, 1330, 2022, 2591, 2790], "restoring_stress_GPa": [5.77, 11.9, 18.34, 23.86, 25.11, 13.97, 0.0], "expansion_along_the_normal_ang": [0.0, -0.01, -0.02, 0.0, 0.05, 0.15, 0.19], "gap_on_the_mesh_eV": [2.01, 1.81, 1.35, 0.81, 0.18, 0.0, 0.0], "shortest_distance_across_the_plane_ang": ["P–Al 2.38", "P–Al 2.41", "P–Al 2.45", "P–Al 2.54", "P–Al 2.66", "P–Al 2.84", "P–Al 3.02"]}, "at_the_highest_point_r2SCAN": {"on_the_coarser_mesh_mJ_per_m2": 2784, "nearest_inequivalent_atoms": [{"element": "P", "height_ang": -3.49, "neighbours_ang": "2 Al at 2.372, 2 Al at 2.377", "bader_charge_e": -2.2}, {"element": "Al", "height_ang": -2.11, "neighbours_ang": "2 P at 2.377, 2 P at 2.431", "bader_charge_e": 2.16}, {"element": "P", "height_ang": -0.64, "neighbours_ang": "2 Al at 2.431", "bader_charge_e": -1.76}, {"element": "Al", "height_ang": 0.64, "neighbours_ang": "2 P at 2.459", "bader_charge_e": 1.72}, {"element": "P", "height_ang": 2.16, "neighbours_ang": "2 Al at 2.389, 2 Al at 2.459", "bader_charge_e": -2.11}, {"element": "Al", "height_ang": 3.55, "neighbours_ang": "2 P at 2.369, 2 P at 2.389", "bader_charge_e": 2.19}], "cell_ang": [[3.874, 0.0, 0.0], [0.0, 3.874, 0.0], [0.0, -1.937, 22.1]], "atoms_ang": ["Al 1.937 1.937 0.596", "P 1.937 0.000 1.965", "Al 0.000 0.000 3.335", "P 0.000 1.937 4.704", "Al 1.937 1.937 6.073", "P 1.937 0.000 7.443", "Al 0.000 0.000 8.820", "P 0.000 1.937 10.290", "Al 1.937 0.000 11.571", "P 1.937 1.937 13.086", "Al 0.000 1.937 14.484", "P 0.000 0.000 15.849", "Al 1.937 0.000 17.217", "P 1.937 1.937 18.587", "Al 0.000 1.937 19.957", "P 0.000 0.000 21.326"]}}, "perfect_crystal_r2SCAN": {"space_group": "F-43m (216)", "unstrained_cell_to_which_the_indices_refer": {"a_ang": 5.478, "b_ang": 5.478, "c_ang": 5.478, "alpha": 90.0, "beta": 90.0, "gamma": 90.0}, "bulk_modulus_at_fixed_shape_and_sites_GPa": 90, "unstrained_gap_eV": 1.92, "atoms": [{"element": "Al", "neighbours_ang": "4 P at 2.372", "bader_charge_e": 2.21}, {"element": "P", "neighbours_ang": "4 Al at 2.372", "bader_charge_e": -2.21}]}, "run_times": ["r²SCAN relaxation of the perfect crystal, in the DFT code (2 atoms): 7 s on 8 vCPUs (AMD EPYC).", "a search of paths of slip on the learned potential PET-MAD (10 atoms): 22 s on 16 vCPUs (AMD EPYC).", "r²SCAN single points of the perfect crystal, in the DFT code (16 atoms): 9 s on 8 vCPUs (AMD EPYC).", "r²SCAN relaxations and single points along a slip, in the DFT code, 2 runs (16 atoms): 242 to 295 s each on 16 vCPUs (Intel Xeon).", "HSE06 single points on r²SCAN's structures, in the DFT code (16 atoms): 52 s on 16 vCPUs (Intel Xeon).", "PBEsol search for the perfect crystal's volume, in the DFT code (2 atoms): 6 s on 8 vCPUs (Intel Xeon).", "PBEsol single points on r²SCAN's structures, in the DFT code (16 atoms): 42 s on 16 vCPUs (Intel Xeon Platinum 8259CL).", "LDA search for the perfect crystal's volume, in the DFT code (2 atoms): 8 s on 8 vCPUs (Intel Xeon).", "LDA single points on r²SCAN's structures, in the DFT code (16 atoms): 56 s on 16 vCPUs (Intel Xeon)."]}